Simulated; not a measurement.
{"property": "local vibrational modes of a defect", "host": "SiGe, ordered as zinc blende (the real alloy is random)", "formula": "SiGe", "defect": "an interstitial B", "symbol": "B_i", "charge": "+1", "space_group_of_the_host": "F-43m", "series": ["Local modes of an interstitial atom in SiGe, ordered as zinc blende (the real alloy is random)", "Local modes of B_i in SiGe, ordered as zinc blende (the real alloy is random), by charge", "Local modes of B_i(+1) across hosts"], "method": "Every value is calculated by DFT, and not measured, in the plane-wave PAW program VASP 6.6.1, and is in the meta-GGA r²SCAN unless it's under another method's name. The cell has 64 sites, on the lattice of r²SCAN in our DFT code, with a shifted 2×2×2 k-mesh, a cutoff of 500 eV and the PAW files B_GW, Ge_d and Si. Its charge has a uniform background, and its forces no correction for that. Each run began with a rough one in PBEsol, from neutral atoms, whose mismatch in charge can set off a BRMIX warning there. The form and spin that it starts from were the lowest at this charge in HSE06, in a search of many sites, shapes and spins in our DFT code, in which this charge is stable for some Fermi levels. That leaves out states whose carrier spreads into the host's bands. Such a search misses a lower form in about 4% of cases. r²SCAN relaxed that start, and moved the light atom (B#1) by ±0.02 Å along three axes. The other force constants began as the perfect supercell's in r²SCAN, with guessed springs for new bonds. Those that a local mode needs were then calculated, by further moves along it, until at least 95% of it lay along calculated moves. That analysis is by our own code. To compare methods, r²SCAN, the screened hybrid HSE06 and the GGAs PBEsol and RPBE were each set to relax the defect in a cell of 64 sites with one k-point, and to move it there along the highest of those modes, up to three (only the highest of a degenerate set), allowing for a small change in their shape. All keep that one lattice. Each method's own would change its values. There is no dispersion term, spin–orbit coupling, temperature or zero-point expansion of the lattice.", "lab_check": "For modes of heavier atoms, r²SCAN passed a check against 45 measured lines in semiconductors, with none in an oxide. It found no mode for one. Its harmonic values of the rest were 2.0% off on average and 9% at worst, and its changes between defects in one host were 8% off, with the right sign in 269 of the 270 that were over 3%. HSE06 was about 2% off, and PBEsol and RPBE 3 to 4% too low. Over both H and heavier atoms, 45 isotope shifts were 4.6% off. Most of the measured lines were read in abstracts, reviews and tables, and no mode in a gap of the host's bands was among them.", "known_error": "No larger cell was tried in this host. In silicon, a cell of this size with this k-mesh mostly gave wavenumbers up to 3% lower than one of 216 sites, and another structure for H beside Pt or Ag. Harder PAW files at 950 eV changed 115 defects' modes by 0.5% on average and 7% at most. Moving every atom changed three defects' by at most 0.2%. A mode near a band's edge can count as local in one cell and not in another, and one can be missed if it's weakly localised, above all in a gap, or if it lies mostly on a displaced neighbour. Under 1,000 cm⁻¹ HSE06's values, which come from its forces, are now and then rough. ", "definitions": "A local mode here lies outside the perfect crystal's phonon bands (over 1% above their top, or in a gap and 2.5% clear of them), and has at least 30% of its kinetic energy on the light atoms and their neighbours. The defect's other atoms may have modes of their own, which are given apart, and only where they were calculated and lie over 2% above the bands. The point group is that of the atoms within about 3 Å of the defect, to 0.05 Å. Modes that it makes degenerate are given as one, at their mean, since the cell's shape and its k-points can split them, and can lower the point group too. Wavenumbers are harmonic unless they're called anharmonic, and are for each element's commonest isotope. Whether a mode shows in infrared absorption or Raman scattering isn't calculated. A light atom's force constants and own wavenumbers are with every other atom held, along its three principal axes, and aren't lines of a spectrum. Its quartiles are those of the wavenumbers among which its kinetic energy along that axis is shared once all atoms move. Inside the host's bands these are rough, since they rest mostly on the perfect crystal's force constants, and are no sharp lines. A small v is a vacancy.", "notes": ["The perfect host's force constants were calculated with the PAW file Ge_d_GW in place of Ge_d.", "In the search r²SCAN preferred a somewhat different structure, so in r²SCAN this one may be metastable.", "The partly guessed force constants suggest a further mode above the host's bands, on the defect's other atoms. It wasn't calculated, and may be false."], "structure_in_r²SCAN": {"shape": "One Si lies between the sites, with 1 B at 2.02 Å, 3 Si at 2.57 Å and 6 Ge at 2.57 to 3.09 Å. One B lies on a 4-fold site of Si, with 1 Si at 2.02 Å and 4 Ge at 2.15 to 2.34 Å. Those two atoms are 2.02 Å apart.", "point_group": "C3v", "atoms_Å": {"B#1": "0.000 0.000 0.000", "Si#2": "1.167 -1.166 -1.168", "Ge#3": "-1.239 1.240 1.238", "Ge#4": "1.328 -1.328 1.395", "Ge#5": "1.329 1.396 -1.329", "Ge#6": "-1.396 -1.328 -1.329", "Si#7": "2.795 -2.794 -0.025", "Si#8": "2.795 -0.023 -2.796", "Ge#9": "4.207 -4.206 1.371", "Ge#10": "4.207 1.372 -4.207"}, "largest_force_left_eV/Å": 0.01}, "electrons_in_r²SCAN": {"net_spin_μB": 0, "least_gap_within_one_spin_at_the_k_point_eV": 1.2, "energies_of_other_net_spins_above_it_unrelaxed_with_64_sites_and_one_k_point_eV": {"2 μB": 1.17}}, "top_of_the_host's_phonon_bands_in_r²SCAN": "416 cm⁻¹, from the force constants of a perfect cell of 216 sites.", "local_modes": [{"r²SCAN_wavenumber_cm⁻¹": 697, "degeneracy": 1, "lies": "68% above the host's phonon bands", "shares_of_its_kinetic_energy": {"B#1": 0.87, "Si#2": 0.11}, "moves_for_a_longest_of_1": {"B#1": "-0.58 0.58 0.58", "Si#2": "0.13 -0.13 -0.13"}, "changes_of_bonds_with_those_moves": {"B#1–Si#2": 1.23, "B#1–Ge#3": -1.05, "B#1–Ge#4": 0.32, "B#1–Ge#6": 0.32, "B#1–Ge#5": 0.32}, "direction_of_B#1's_move": "0° from a ⟨111⟩ direction", "isotopes_in_r²SCAN": [{"change": "¹⁰B in place of ¹¹B at B#1", "wavenumber_cm⁻¹": 726, "shift_cm⁻¹": 29.5}, {"change": "³⁰Si in place of ²⁸Si at Si#2", "wavenumber_cm⁻¹": 694, "shift_cm⁻¹": -2.6}], "by_method_with_64_sites_and_one_k_point_cm⁻¹": {"r²SCAN": 714, "HSE06": 727, "PBEsol": 656, "RPBE": 662}, "methods'_range_as_%_of_their_mean": 10.2}, {"r²SCAN_wavenumber_cm⁻¹": 278, "degeneracy": 1, "lies": "in the gap between the host's phonon bands, from 244 to 345 cm⁻¹", "motion": "It's mostly a motion of other atoms, with under a tenth of its kinetic energy on B#1.", "shares_of_its_kinetic_energy": {"Si#2": 0.53, "Ge#3": 0.11, "B#1": 0.05, "Ge#4": 0.04, "Ge#5": 0.04, "Ge#6": 0.04, "Si#8": 0.03, "Si#7": 0.03}, "moves_for_a_longest_of_1": {"B#1": "0.31 -0.27 -0.28", "Si#2": "0.55 -0.60 -0.59", "Ge#3": "-0.16 0.16 0.16", "Ge#4": "0.06 -0.07 0.15", "Ge#5": "0.07 0.14 -0.07", "Ge#6": "-0.13 -0.06 -0.07", "Si#7": "0.00 0.01 0.22", "Si#8": "-0.01 0.22 0.02", "Ge#9": "-0.06 0.06 -0.02", "Ge#10": "-0.06 -0.02 0.06"}, "changes_of_bonds_with_those_moves": {"B#1–Si#2": 0.5, "B#1–Ge#3": 0.78}, "isotopes_in_r²SCAN": [{"change": "¹⁰B in place of ¹¹B at B#1", "wavenumber_cm⁻¹": 279, "shift_cm⁻¹": 0.7}, {"change": "³⁰Si in place of ²⁸Si at Si#2", "wavenumber_cm⁻¹": 273, "shift_cm⁻¹": -5.0}], "by_method_with_64_sites_and_one_k_point_cm⁻¹": {"r²SCAN": 280, "HSE06": 282, "PBEsol": 265, "RPBE": 269}, "methods'_range_as_%_of_their_mean": 6.2}, {"r²SCAN_wavenumber_cm⁻¹": 264, "degeneracy": 2, "split_in_this_cell_into_cm⁻¹": [264, 263], "lies": "in the gap between the host's phonon bands, from 244 to 345 cm⁻¹", "motion": "It's mostly a motion of other atoms, with under a tenth of its kinetic energy on B#1.", "shares_of_its_kinetic_energy": {"Si#2": 0.41, "B#1": 0.05, "Ge#10": 0.05, "Ge#9": 0.05, "Si#7": 0.04, "Si#8": 0.04, "Ge#6": 0.03, "Ge#4": 0.02, "Ge#5": 0.02}, "isotopes_in_r²SCAN": [{"change": "¹⁰B in place of ¹¹B at B#1", "wavenumber_cm⁻¹": 264, "shift_cm⁻¹": 0.6}], "by_method_with_64_sites_and_one_k_point_cm⁻¹": {"r²SCAN": 263, "HSE06": 269, "PBEsol": 253, "RPBE": 258}, "methods'_range_as_%_of_their_mean": 6.2}], "light_atoms_in_r²SCAN": [{"atom": "B#1", "neighbours_Å": {"Si#2": 2.021, "Ge#3": 2.146, "Ge#4": 2.339, "Ge#6": 2.341, "Ge#5": 2.341}, "principal_axes": [{"axis": "-0.58 0.58 0.58", "force_constant_eV/Å²": 17.4, "own_wavenumber_cm⁻¹": 655, "quartiles_cm⁻¹": [700, 700, 700]}, {"axis": "0.54 -0.26 0.80", "force_constant_eV/Å²": 5.21, "own_wavenumber_cm⁻¹": 359, "quartiles_cm⁻¹": [350, 350, 390]}, {"axis": "0.61 0.77 -0.16", "force_constant_eV/Å²": 5.19, "own_wavenumber_cm⁻¹": 358, "quartiles_cm⁻¹": [350, 350, 390]}]}], "bonds_by_method_with_64_sites_and_one_k_point_Å": {"B#1–Si#2": {"r²SCAN": 2.008, "HSE06": 2.002, "PBEsol": 2.042, "RPBE": 2.042}}, "host_crystal": {"primitive_cell_Å": ["2.7734 -2.7734 0.0000", "-2.7734 0.0000 -2.7734", "2.7734 2.7734 0.0000"], "supercell_matrices": {"64 sites": [[2, 4, 2], [2, 0, 2], [2, 0, -2]]}}, "run_times": ["r²SCAN relaxation, force constants and local modes, in VASP, in the small cell, on a 2×2×2 k-mesh (65 atoms): 4,119 s on 32 vCPUs (AMD EPYC).", "r²SCAN relaxation and displacements, in VASP, in the small cell (65 atoms): 1,246 s on 16 vCPUs (Intel Xeon).", "HSE06 relaxation and displacements, in VASP, in the small cell (65 atoms): 1,426 s on 32 vCPUs (Intel Xeon).", "PBEsol relaxation and displacements, in VASP, in the small cell (65 atoms): 480 s on 16 vCPUs (AMD EPYC).", "RPBE relaxation and displacements, in VASP, in the small cell (65 atoms): 498 s on 16 vCPUs (AMD EPYC).", "r²SCAN single point at another spin, in VASP, in the small cell (65 atoms): 174 s on 16 vCPUs (AMD EPYC)."]}